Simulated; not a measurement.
{"series": "Paramagnetic pairs with N on a site of O in θ-Al₂O₃, at the charge 0", "what_changes": "its partner (a small v is a vacancy)", "about": "These values are gathered from the members' own records, and the series may have further members that aren't given here. A pair of members is compared in the methods that have both. The methods disagree on it if two put it in opposite orders, each by more than any stated margin, and it's otherwise too close to tell if one is within that margin. Signs are counted likewise. A percentage is null where the mean size is within the margin. Agreement between methods doesn't show that they're right.", "quantities": [{"quantity": "the principal hyperfine coupling of ²⁷Al, for the shell and along the axis where it's largest in HSE06, in MHz", "methods_and_checks": ["These are calculated by DFT in VASP, in HSE06, a dielectric-dependent PBE0, r²SCAN and PBEsol, all at HSE06's static structure, with no spin–orbit coupling. Even in the hybrids, a small isotropic part can be off by tens of per cent or more for that reason, as each record's tests on radicals show. Each cell has one k-point. For the same spin density a coupling goes as 1/S. Against measured couplings, HSE06's median error in size was 7% for nuclei other than transition-metal guests' own, which passed our check, and 39% for those, which missed it: d³ and d⁵ ions were too small, and the d⁷ and d⁸ ions of Co, Ni and Cu too large."], "members": [{"member": "Ga_Al, S = 1/2", "note": "on site 1 of Al's 2 kinds (4 O at a mean 1.77 Å in the crystal) and site 3 of O's 3 kinds (3 Al at a mean 1.79 Å in the crystal)", "HSE06": -35.6, "DD-PBE0": -37.0, "r²SCAN": -37.6, "PBEsol": -31.9}, {"member": "v_Al, S = 1", "note": "on site 1 of Al's 2 kinds (4 O at a mean 1.77 Å in the crystal) and site 1 of O's 3 kinds (3 Al at a mean 1.83 Å in the crystal)", "HSE06": 26.7, "DD-PBE0": 25.3, "r²SCAN": 28.4, "PBEsol": 32.7}, {"member": "v_O, S = 1/2", "note": "on site 1 of O's 3 kinds (3 Al at a mean 1.83 Å in the crystal) and site 2 of O's 3 kinds (4 Al at a mean 1.93 Å in the crystal); never the lowest charge", "HSE06": 659.0, "DD-PBE0": 661.0, "r²SCAN": 672.0, "PBEsol": 641.0}], "agreement": {"margin": 1.0, "all methods": {"on_each_member's_sign": {"agree": 3, "disagree": 0}, "on_each_pair's_order": {"agree": 3, "disagree": 0}}, "DD-PBE0 against HSE06": {"on_each_member's_sign": {"agree": 3, "disagree": 0}, "on_each_pair's_order": {"agree": 3, "disagree": 0}, "mean_difference": -0.267, "mean_absolute_difference_as_percent_of_the_mean_size": 0.7, "mean_absolute_difference_in_changes_between_members_as_percent_of_their_mean_size": 0.5}, "r²SCAN against HSE06": {"on_each_member's_sign": {"agree": 3, "disagree": 0}, "on_each_pair's_order": {"agree": 3, "disagree": 0}, "mean_difference": 4.23, "mean_absolute_difference_as_percent_of_the_mean_size": 2.3, "mean_absolute_difference_in_changes_between_members_as_percent_of_their_mean_size": 2.2}, "PBEsol against HSE06": {"on_each_member's_sign": {"agree": 3, "disagree": 0}, "on_each_pair's_order": {"agree": 3, "disagree": 0}, "mean_difference": -2.77, "mean_absolute_difference_as_percent_of_the_mean_size": 3.8, "mean_absolute_difference_in_changes_between_members_as_percent_of_their_mean_size": 3.5}}}, {"quantity": "the principal hyperfine coupling of ¹⁷O, for the shell and along the axis where it's largest in HSE06, in MHz", "methods_and_checks": ["These are calculated by DFT in VASP, in HSE06, a dielectric-dependent PBE0, r²SCAN and PBEsol, all at HSE06's static structure, with no spin–orbit coupling. Even in the hybrids, a small isotropic part can be off by tens of per cent or more for that reason, as each record's tests on radicals show. Each cell has one k-point. For the same spin density a coupling goes as 1/S. Against measured couplings, HSE06's median error in size was 7% for nuclei other than transition-metal guests' own, which passed our check, and 39% for those, which missed it: d³ and d⁵ ions were too small, and the d⁷ and d⁸ ions of Co, Ni and Cu too large."], "members": [{"member": "Ga_Al, S = 1/2", "note": "on site 1 of Al's 2 kinds (4 O at a mean 1.77 Å in the crystal) and site 3 of O's 3 kinds (3 Al at a mean 1.79 Å in the crystal)", "HSE06": -41.8, "DD-PBE0": -41.2, "r²SCAN": -47.2, "PBEsol": -45.5}, {"member": "v_Al, S = 1", "note": "on site 1 of Al's 2 kinds (4 O at a mean 1.77 Å in the crystal) and site 1 of O's 3 kinds (3 Al at a mean 1.83 Å in the crystal)", "HSE06": -51.3, "DD-PBE0": -53.5, "r²SCAN": -62.9, "PBEsol": -42.4}, {"member": "v_O, S = 1/2", "note": "on site 1 of O's 3 kinds (3 Al at a mean 1.83 Å in the crystal) and site 2 of O's 3 kinds (4 Al at a mean 1.93 Å in the crystal); never the lowest charge", "HSE06": -45.7, "DD-PBE0": -46.3, "r²SCAN": -47.5, "PBEsol": -43.8}], "agreement": {"margin": 1.0, "all methods": {"on_each_member's_sign": {"agree": 3, "disagree": 0}, "on_each_pair's_order": {"agree": 0, "disagree": 3}}, "DD-PBE0 against HSE06": {"on_each_member's_sign": {"agree": 3, "disagree": 0}, "on_each_pair's_order": {"agree": 3, "disagree": 0}, "mean_difference": -0.733, "mean_absolute_difference_as_percent_of_the_mean_size": 2.4, "mean_absolute_difference_in_changes_between_members_as_percent_of_their_mean_size": 29.5}, "r²SCAN against HSE06": {"on_each_member's_sign": {"agree": 3, "disagree": 0}, "on_each_pair's_order": {"agree": 2, "disagree": 0, "too_close_to_tell": 1}, "mean_difference": -6.27, "mean_absolute_difference_as_percent_of_the_mean_size": 13.5, "mean_absolute_difference_in_changes_between_members_as_percent_of_their_mean_size": 103.2}, "PBEsol against HSE06": {"on_each_member's_sign": {"agree": 3, "disagree": 0}, "on_each_pair's_order": {"agree": 0, "disagree": 3}, "mean_difference": 2.37, "mean_absolute_difference_as_percent_of_the_mean_size": 10.4, "mean_absolute_difference_in_changes_between_members_as_percent_of_their_mean_size": 132.6}}}]}